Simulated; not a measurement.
{"what": "One Ar atom of 35 eV hits bare monoclinic HfO₂(-111), along the normal, as an ion from a plasma would", "aimed_at": "a point 0.1 Å from the highest atom, which is O", "series": "Other records change one of the energy, the projectile, the angle, the aim and the surface.", "method": "Born–Oppenheimer dynamics on r²SCAN forces from plane-wave PAW DFT in VASP, at a cutoff of 400 eV, with the PAW files O_GW_new, Hf_sv_GW and Ar_GW, the Γ point, Gaussian smearing of 0.08 eV and no dipole correction. Our script moved the atoms by velocity Verlet, with a varying time step. The slab was relaxed in r²SCAN, to forces of 0.03 eV/Å, and starts at rest, with no thermal or zero-point motion. The Ar arrives as a neutral atom with 35 eV far from the surface, and stands for an ion that has been neutralised on its way in. The atoms at the slab's back are on weak springs, with friction and a mass of at least 16 daltons, so that they take up the shock as a deep solid would. Atoms over 4.6 Å to the side of the first contact have a weaker friction, which takes up what would have spread sideways, unless the projectile has touched them or they're off their sites. Spin-polarised states are tried as atoms come loose. They're also tried every 70 steps while a bond is broken. If a trial's state is lower, and the atom or group that gains the moment is loose, that gets the difference back as motion, having been pulled back by too high a state. Otherwise the difference is lost. Whatever comes clear of the slab is taken out of the cell, and its energy is corrected for the rest of its way by calculating it and the slab apart. The run ends 60 fs after the last atom had 1 eV or was on its way out, or at a limit of time or steps. It goes on for up to 510 fs after the hardest collision while a halogen, or a projectile heavier than He, is driven in and most of the energy is potential, since it may then rebound. If a bond has changed, an atom other than H is over 2 Å from its place, or the slab has gained or lost an atom, it's then relaxed with its back held, which is a sudden quench.", "surface": "The slab was cut from the bulk crystal, with 3 trilayers, of which the lowest is held. Its back is bare and relaxed. For this impact it was thickened by 3.2 Å of its crystal. The cell is Hf₄₈O₉₆, over 131 Å², and 12.0 Å thick. Here only 27 atoms count as its back, and the rest are free.", "known_errors": "This is one trajectory, and no yield or mean. The first collision changes smoothly with the aim and the energy, but what leaves and what damage stays can change wholly with a shift of a few tenths of an Å, as a real surface's vibrations would bring. The surface is undamaged, where one under a plasma is soon disordered. The electrons stay in their ground state, so an ion's neutralisation energy and any heating of the electrons are left out. Along the part of its path that lies no more than 1 Å outside the slab, Lindhard and Scharff's formula puts the projectile's loss to them at 0.3 eV (under 1% of its energy), which is only a rough guide for so slow an atom, and ignores the slab's gap, which should lessen it. The usual cells' sizes and frictions were tested with the learned potential NEP89 and a ZBL repulsion, on 780 impacts of Ar at 25 to 75 eV on 13 surfaces, against cells of about 800 to 1,500 atoms, which for the amorphous ones were wider but no deeper. The projectile's fate was the same in 97%, and the energy that it kept differed by a mean 0.4% of the impact's. Where either cell lost an atom off its top, both lost as many in about 70%. The counts of broken bonds differed by 28% of their mean. This sort of impact hasn't been checked against measurements.", "depths": "Depths count down from the host's top, which is the highest atom of its own elements in the slab at rest, outside any loose molecule, and are negative above that. Bonds are judged by distance.", "first_atoms_near_the_line_of_flight_in_r²SCAN": [{"atom": "O", "depth_Å": 0.0, "off_the_line_by_Å": 0.1, "bonded_to": "2 Hf", "its_shortest_bond_Å": 1.97, "Bader_charge_e": -1.19}, {"atom": "Hf", "depth_Å": 0.9, "off_the_line_by_Å": 1.82, "bonded_to": "6 O", "its_shortest_bond_Å": 1.97, "Bader_charge_e": 2.62}, {"atom": "Hf", "depth_Å": 1.43, "off_the_line_by_Å": 1.31, "bonded_to": "7 O", "its_shortest_bond_Å": 1.97, "Bader_charge_e": 2.62}, {"atom": "O", "depth_Å": 2.5, "off_the_line_by_Å": 0.69, "bonded_to": "3 Hf", "its_shortest_bond_Å": 2.0, "Bader_charge_e": -1.28}], "the_trajectory_in_r²SCAN": {"fs": 295, "steps": 135, "the_projectile's_greatest_depth_Å": -0.23, "its_closest_approaches_Å": {"Hf": 2.4, "O": 1.46}, "what_came_clear": [{"what": "Ar", "through": "the top", "clear_after_fs": 235, "kinetic_energy_far_away_eV": 0.66, "degrees_from_the_normal": 14, "turned_by_degrees": 166, "cost_of_the_rest_of_its_way_when_taken_out_eV": 0.03}], "greatest_kinetic_energy_of_one_of_the_slab's_atoms_eV": {"O": {"in_the_trajectory": 12.77, "from_a_head-on_collision_of_two_free_atoms": 28.59}, "Hf": {"in_the_trajectory": 2.9, "from_a_head-on_collision_of_two_free_atoms": 20.92}}, "where_the_energy_is_at_the_end_eV": {"the_motion_of_all_that_left": 0.66, "the_motion_of_all_that_stayed": 11.56, "potential_energy": 14.07, "taken_up_by_friction": 9.21, "lost_by_the_total's_error": -0.5}, "some_steps": {"columns": ["fs", "the projectile's depth, Å", "its kinetic energy, eV", "its nearest atom, Å", "the slab's kinetic energy, eV", "the potential energy, eV"], "rows": [[1.0, -3.32, 35.0, "O 3.32", 0.0, -0.01], [6.0, -2.67, 34.84, "O 2.67", 0.0, 0.15], [11.0, -2.02, 33.06, "O 2.04", 0.05, 1.86], [16.5, -1.38, 22.92, "O 1.54", 2.17, 9.91], [20.5, -1.01, 11.29, "O 1.49", 8.87, 14.86], [26.1, -0.71, 3.36, "O 1.85", 13.85, 17.79], [57.4, -0.23, 0.29, "Hf 2.52", 20.95, 13.75], [98.0, -0.5, 0.39, "O 2.89", 11.61, 22.32], [137.3, -1.07, 0.64, "O 2.99", 13.15, 19.1], [171.0, -1.66, 0.71, "O 3.43", 12.93, 18.01], [205.6, -2.28, 0.7, "O 3.78", 13.84, 15.9], [247.2, null, null, null, 15.36, 12.59], [289.2, null, null, null, 12.09, 13.83]]}}, "the_hardest_collision": {"about": "The step with the greatest force on the projectile, before anything had left. Its potential energy counts from the slab at rest and the projectile far away, and is a single point in each method on r²SCAN's structures.", "fs": 20.5, "depth_Å": -1.01, "nearest_atom": "O", "distance_Å": 1.49, "r²SCAN_force_eV_per_Å": 34.3, "the_projectile's_kinetic_energy_eV": 11.29, "potential_energy_eV": {"r²SCAN": 14.86, "r²SCAN+rVV10": 14.71, "PBEsol": 14.09, "RPBE": 15.28}, "the_methods'_spread": "1.19 eV, which is 3% of the impact's energy"}, "afterwards": {"about": "The slab was relaxed in r²SCAN to forces of 0.04 eV/Å, which can leave a few tenths of an eV of strain. The lasting energy is that of this slab, and of each atom or group that was taken out, relaxed and at rest, over the untouched slab's and the free projectile's. The other methods' are single points on r²SCAN's structures.", "lasting_energy_eV (negative is downhill)": {"r²SCAN": 1.44, "r²SCAN+rVV10": 1.45, "PBEsol": 1.3, "RPBE": 1.19}, "methods_on_its_sign": "they agree", "starting_places_with_no_like_atom_within_1_Å": "1 O", "the_furthest_moves_of_over_1_Å": ["O from -0.68 0.08 -2.50 to -3.33 0.91 -2.35", "O from -0.09 -0.04 0.00 to -0.69 -0.09 -2.37", "O from -3.45 0.94 -2.18 to -3.98 0.91 -0.01"]}, "starting_structure": {"about": "36 atoms at and beneath the first contact, relaxed in r²SCAN. All places are in Cartesian Å, with x and y from the aim, and z from the host's top. The line of flight crosses x = y = 0 at z = 0.00.", "cell": [[11.87, 0.0, 0.0], [-4.945, 11.033, 0.0], [0.0, 0.0, 26.0]], "r²SCAN_gap_on_these_k-points_eV": 4.42, "atoms": ["O -0.09 -0.04 0.00", "O 2.85 -0.95 -0.44", "O -2.75 2.73 -0.44", "O -2.82 -1.03 -0.56", "O 3.44 2.65 -0.56", "Hf -1.61 0.84 -0.90", "Hf 3.99 -2.84 -0.90", "O -0.33 2.51 -0.96", "O -0.99 -4.84 -0.96", "O -0.20 -2.52 -1.17", "O 0.46 4.84 -1.17", "Hf -2.22 -3.09 -1.18", "Hf 4.04 0.58 -1.18", "Hf -1.56 4.26 -1.18", "Hf 1.00 -0.85 -1.43", "Hf 1.59 3.05 -1.48", "Hf 0.93 -4.31 -1.48", "Hf -4.68 -0.63 -1.48", "O 2.01 1.04 -1.97", "O -4.26 -2.64 -1.97", "O 2.15 -2.73 -2.18", "O -3.45 0.94 -2.18", "O -0.68 0.08 -2.50", "O -2.17 -3.45 -3.14", "O 4.10 0.22 -3.14", "O -1.51 3.90 -3.14", "O 1.20 2.98 -3.54", "O 1.34 -0.81 -3.76", "Hf 2.35 1.11 -4.08", "O -2.65 -0.95 -4.22", "Hf 1.85 -2.78 -4.30", "Hf -0.70 -0.36 -4.49", "O -1.83 1.46 -4.62", "Hf -0.56 3.04 -4.77", "O -0.22 -2.37 -5.07", "O 0.59 1.21 -5.28"]}, "run_times": ["r²SCAN relaxation in VASP (144 atoms): 2,528 s on 32 vCPUs (Intel Xeon).", "single points of a free atom or molecule in VASP, in several spin states (r²SCAN) (1 atoms): 32 s on 16 vCPUs (AMD EPYC).", "a leg of a r²SCAN trajectory in VASP, 3 runs (145 atoms): 2,307 to 7,289 s each on 32 vCPUs (AMD EPYC, Intel Xeon).", "single points in VASP (r²SCAN, r²SCAN+rVV10, PBEsol, RPBE), 3 runs (144 to 145 atoms): 450 to 993 s each on 32 vCPUs (AMD EPYC, Intel Xeon).", "single points of a free atom or molecule in VASP, in several spin states (r²SCAN, r²SCAN+rVV10, PBEsol, RPBE) (1 atoms): 54 s on 16 vCPUs (AMD EPYC).", "r²SCAN relaxation in VASP, after an impact (144 atoms): 2,618 s on 32 vCPUs (AMD EPYC).", "r²SCAN single point in VASP, with Bader's charges by critic2 (144 atoms): 340 s on 32 vCPUs (Intel Xeon)."]}